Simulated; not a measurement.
{"formula": "BaIrB", "space_group": "Cmce", "property": "Bader charges", "method": {"name": "r²SCAN, with Bader's analysis of the density", "program": "our DFT code", "known_error": "In our tests on over 100 crystals, our DFT code's and VASP's mean charges of an element differed by 0.01 e in the median, and by about 0.3 e at most, in perchlorates, where our DFT code's match a calculation with all the electrons."}, "notes": ["A Bader charge is not an oxidation state: in a salt it's usually smaller, and in an alloy it also counts how the atoms share the space.", "Our own script averages the atoms' charges, and gives any maximum of the density on a bond between two like atoms of a non-metal or metalloid to those atoms.", "Electrons between the atoms, as in an electride, count as an atom's unless the density has a maximum there.", "The values leave out spin–orbit coupling."], "caution": "The crystal's structure or ground state is in some doubt; see the notes after the results.", "structure": {"cell": {"a": 10.24, "b": 7.123, "c": 7.093}, "sites": [["Ba", "8d", 0.1865, 0, 0], ["Ir", "8f", 0, 0.1378, 0.3623], ["B", "8f", 0, 0.1548, 0.6557]], "relaxed_in": "r²SCAN", "starting_structure": "a guess, made by putting other elements into another crystal's structure, and relaxing or resizing it with learned potentials"}, "values": {"mean_charges_e": {"Ba": 1.26, "Ir": -1.16, "B": -0.1}, "mean_basin_volumes_Å3": {"Ba": 26.4, "Ir": 26.7, "B": 11.6}}, "ground_state": {"method": "r²SCAN", "program": "our DFT code", "energy_above_hull_meV_per_atom": 0, "magnetic_order": "none"}, "notes_on_the_results": {"notes": ["The remaining notes are on the crystal's structure and ground state.", "Learned potentials relaxed some other structures of this formula and put them higher, and DFT didn't calculate them, so one may still be lower."]}, "run_times": {"this_property": ["Our DFT code, r²SCAN single point with Bader charges (12 atoms, 384 k-points): 9 s on 16 vCPUs (AMD EPYC)."]}}